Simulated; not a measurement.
{"property": "how strain changes a point defect's energies", "host": "germanium", "formula": "Ge", "defect": "Si on a site of Ge", "symbol": "Si_Ge", "method": "Plane-wave PAW DFT, in a supercell of 256 sites with one k-point away from Γ, Gaussian smearing of 0.01 eV and no symmetry, at 0 K and without vibrations, dispersion or spin–orbit coupling. Each charge starts from its own lowest site, structure and spin, which a search of many sites, rebonded shapes and random moves had found in r²SCAN and HSE06, without strain and with an older build. HSE06 relaxed the atoms to 0.005 eV/Å without strain, and to 0.01 at each strain of the series. DD-r²SCAN and r²SCAN each moved the atoms again, without strain. Each method has its own lattice and elastic constants, and its cutoff's middle is 390 eV in HSE06, 450 eV in DD-r²SCAN and 450 eV in r²SCAN. DD-r²SCAN is a dielectric-dependent global hybrid on r²SCAN, whose 5.8% of exact exchange is the inverse of r²SCAN's optical permittivity. Each relaxed cell was searched for lower electronic states. A strained one starts from the unstrained structure and magnetic order, so another form may come lower under strain. Dipoles come from the stress less the perfect supercell's, averaged over the defect's own symmetry.", "known_error": "Against measurements, and as a share of their mean size, HSE06 missed the volumes of 12 dopants in Si, Ge, GaAs and diamond by 20% on average, the pressure shifts of 16 levels in Si, Ge, GaAs and InP by 19%, and the traceless dipoles of 6 defects in Si and diamond by 26%, with every clear sign right. Most of those levels' shifts are largely the band's own. No other host was checked, and so no oxide or nitride.", "definitions": "Strain and stress are positive in tension. The conventional cell's a lies along x and its b in the plane of x and y, and tensors are listed as xx, yy, zz, yz, xz and xy. The elastic dipole is minus the formation energy's slope in the strain, with the atoms' chemical potentials fixed. The relaxation volume is that energy's slope in the pressure, where 1 Å³ is 6.24 meV/GPa. It's the crystal's change of volume at a fixed number of sites. An atom's listed neighbours are only its nearest, and may leave out bonds that are over about a tenth longer. Germanium's gap and conduction edge are taken at L, as in the real crystal, though a method can put Γ lower. Under biaxial strain the crystal is a film on the named plane with a free face, and under uniaxial stress a bar along the named direction with free sides, both by linear elasticity.", "notes": ["In this host relaxation volumes, and the slopes that follow from them, depend on the supercell's size. In r²SCAN a larger supercell changed 9 of 13 tested states' relaxation volumes in this host by 12 to 36%."], "host_crystal": {"space_group": "Fd-3m", "a_b_c_Å": {"HSE06": [5.686, 5.686, 5.686], "DD-r²SCAN": [5.667, 5.667, 5.667], "r²SCAN": [5.676, 5.676, 5.676]}, "volume_per_atom_Å3": {"HSE06": 22.98, "DD-r²SCAN": 22.75, "r²SCAN": 22.86}, "bulk_modulus_GPa": {"HSE06": 72, "DD-r²SCAN": 74, "r²SCAN": 72}, "elastic_constants_in_HSE06_GPa": {"C11": 128, "C12": 44, "C44": 68}, "band_gap_eV": {"HSE06": 0.74, "DD-r²SCAN": 0.67, "r²SCAN": 0.43}, "gap_under_pressure_meV_per_GPa": {"HSE06": 50.6, "DD-r²SCAN": 48.3, "r²SCAN": 46.5}}, "states": [{"charge": 0, "net_spin_μB": 0, "structure_in_HSE06": {"point_group_within_0.04_Å": "-43m", "in_words": "One Si has 4 Ge at 2.42 Å, and lies on a site of Ge, which in the perfect crystal has 4 neighbours at a mean 2.46 Å.", "nearest_atoms_Å": ["Si 0.00 0.00 0.00", "Ge -1.40 1.40 -1.40", "Ge 1.40 -1.40 -1.40", "Ge -1.40 -1.40 1.40", "Ge 1.40 1.40 1.40"]}, "Bader_charges_and_volumes_in_HSE06": "Si +0.27 e and 20.3 Å³", "elastic_dipole_eV": {"HSE06": [-1.6, -1.6, -1.6, 0.0, 0.0, 0.0], "DD-r²SCAN": [-1.5, -1.5, -1.5, 0.0, 0.0, 0.0], "r²SCAN": [-1.5, -1.5, -1.5, 0.0, 0.0, 0.0]}, "relaxation_volume_Å3": {"HSE06": -3.5, "DD-r²SCAN": -3.2, "r²SCAN": -3.3}, "slopes_of_the_formation_energy": {"meV_per_%_of_biaxial_strain": {"(0 0 1)": {"HSE06": 20, "DD-r²SCAN": 19, "r²SCAN": 19}}, "meV_per_%_of_strain_under_uniaxial_stress": {"[1 1 0]": {"HSE06": 10, "DD-r²SCAN": 9, "r²SCAN": 9}}}}], "agreement_of_the_methods": "Each of the defect's volumes and slopes has 3 methods. Of the 3 that aren't close to zero, they agree on every sign, and their range is a median 5% of the largest size.", "series_in_HSE06": {"hydrostatic_pressure": {"volume_change_%": [-1.5, 0.0, 1.5], "pressure_GPa": [1.13, 0.0, -1.04], "band_gap_eV": [0.796, 0.74, 0.686], "charge_0": {"change_in_formation_energy_meV": [-24, 0, 23], "mean_distance_from_Si_to_its_4_nearest_Ge_Å": [2.407, 2.42, 2.432]}}, "biaxial_strain_on_(0 0 1)": {"strain_%": [-2.0, -1.0, 0.0, 1.0, 2.0], "stress_GPa": [-3.05, -1.47, 0.0, 1.36, 2.62], "volume_change_per_unit_strain": 1.3, "band_gap_eV": [0.715, 0.735, 0.74, 0.598, 0.45], "charge_0": {"change_in_formation_energy_meV": [-41, -20, 0, 20, 40], "mean_distance_from_Si_to_its_4_nearest_Ge_Å": [2.399, 2.409, 2.42, 2.43, 2.441]}}, "uniaxial_stress_along_[1 1 0]": {"strain_%": [-1.0, 0.0, 1.0], "stress_GPa": [-1.42, 0.0, 1.35], "volume_change_per_unit_strain": 0.64, "band_gap_eV": [0.639, 0.74, 0.616], "charge_0": {"change_in_formation_energy_meV": [-10, 0, 10], "mean_distance_from_Si_to_its_4_nearest_Ge_Å": [2.414, 2.42, 2.425]}}}, "run_times": ["HSE06 relaxation and search for lower states of the perfect supercell, in the DFT code (256 atoms): 84 s on one H200.", "HSE06 relaxation and search for lower states, in the DFT code (256 atoms): 81 s on one H200.", "HSE06 relaxations and searches for lower states under strain of the perfect supercell, in the DFT code, 3 runs (256 atoms): 146 to 266 s each on one H200.", "HSE06 relaxations and searches for lower states under strain, in the DFT code (256 atoms): 577 s on one H200.", "DD-r²SCAN relaxation and search for lower states of the perfect supercell, in the DFT code (256 atoms): 108 s on one H200.", "DD-r²SCAN relaxation and search for lower states, in the DFT code (256 atoms): 95 s on one H200.", "r²SCAN relaxation and search for lower states of the perfect supercell, in the DFT code (256 atoms): 252 s on 32 vCPUs (AMD EPYC).", "r²SCAN relaxation and search for lower states, in the DFT code (256 atoms): 231 s on 32 vCPUs (AMD EPYC)."]}